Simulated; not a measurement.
{"formula": "Y6CdSi2S14", "space_group": "P3", "property": "band gap", "method": {"name": "HSE06, without phonons or spin–orbit coupling, but for the values that name the coupling", "program": "dft", "known_error": "In our tests on 150 semiconductors to which it gave 1 to 4 eV, HSE06 missed the measured gap by 0.3 eV on average, and was up to about 1 eV too narrow in ionic ones."}, "notes": ["HSE06's band edges were sought on its k-mesh, at points where the ground state's bands lie at or near their edges, and where its own levels pointed to a narrower gap. So a place that symmetry doesn't fix is usually taken from those bands, and is only rough.", "Coordinates of k are in the reciprocal axes of the conventional cell."], "structure": {"cell": {"a": 9.933, "c": 5.661}, "sites": [["Y", "3d", 0.1288, 0.3591, 0], ["Y", "3d", 0.3587, 0.23, 0.4947], ["Cd", "1a", 0, 0, 0.7685], ["Si", "1b", "1/3", "2/3", 0.4118], ["Si", "1c", "2/3", "1/3", 0.9045], ["S", "1b", "1/3", "2/3", 0.7819], ["S", "1c", "2/3", "1/3", 0.2754], ["S", "3d", 0.0954, 0.2593, 0.5288], ["S", "3d", 0.1084, 0.5855, 0.2614], ["S", "3d", 0.2585, 0.1653, 0.0225], ["S", "3d", 0.5226, 0.1081, 0.7561]], "relaxed_in": "r²SCAN", "starting_structure": "a guess, made by putting other elements into another crystal's structure, and relaxing or resizing it with learned potentials"}, "values": {"band_gap_eV": 2.95, "gap_type": "indirect", "valence_top_at": "M", "conduction_bottom_at": "K", "least_direct_gap_eV": 3.03, "least_direct_gap_at": "near k = (0.55, −0.41, 0.01)", "band_gap_with_spin_orbit_eV": 2.95}, "ground_state": {"method": "r²SCAN", "program": "dft", "energy_above_hull_meV_per_atom": 10, "band_gap_eV": 2.37, "magnetic_order": "none"}, "notes_on_the_results": {"notes": ["At their nearest, the two edges' k-points lie 0.21 Å⁻¹ apart.", "Spin–orbit coupling doesn't change the gap in r²SCAN on this structure, and so is taken not to change HSE06's."]}, "run_times": {"this_property": ["HSE06 single point with band energies (23 atoms, 24 k-points, bands at 2 k-points): 72 s on 16 vCPUs (Intel Xeon).", "r²SCAN+SOC single point with band energies (23 atoms, 24 k-points, with a search for the band edges over many further k-points): 2.0 min on 16 vCPUs (Intel Xeon).", "Together these used 52 vCPU-minutes.", "Of these, the runs added for a study of the band edges with spin–orbit coupling (methods run: r²SCAN+SOC) used 33 vCPU-minutes.", "A calculation may also rest on runs that weren't added for it."]}}